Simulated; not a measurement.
{"material": "Fm-3m TmN(100) on P-4m2 HgCdTe₂(001) [zincblende (100)]", "family": "junctions of semiconductors and insulators", "design": {"substrate": "HgCdTe2", "film": "TmN", "fit": 1}, "method": "One abrupt interface between two stoichiometric slabs in vacuum, at 0 K, with the film strained to the substrate. Indices are on the axes of each space group's standard setting. Each crystal was relaxed beforehand in r²SCAN+rVV10 in VASP. The learned potential PET-MAD ranked its faces and endings, and with D3 chose the arrangement, and but for magnetic metals and some other magnets set the film's thinning and inner displacements and each slab's far face, which DFT holds as they are. r²SCAN+rVV10 in our DFT code (PAW, 480 eV, dipole correction) relaxed up to 6 Å on each side of the interface, and the same atoms of each slab alone, for up to three pairs of endings. The values are those of the pair with the highest work of separation less the cost of its two cuts, which is the potential's less what the bare slabs gain in DFT. Band edges are those of the unstrained bulk crystals in HSE06, plus any spin–orbit shift from r²SCAN in VASP, lined up by the atoms' potentials in each slab's middle, and followed to the interface along any field there.", "check_against_measurements": {"summary": "The valence offsets were compared with published measurements on 103 pairs, whatever face was measured, and the conduction offsets on 40, many of them derived from measured gaps. They were 0.91 and 0.93 eV off (root mean square). Half of the valence offsets were within 0.38 eV, but 19 missed by over 1 eV, and the worst by 3.9 eV. Sorted afterwards, those with a face that is said to be made neutral by a partly filled plane, or with a warning of a field, did no better than predicting no change, and those with a gap of over 6 eV were about 1.2 eV off. The work and the dipole are unchecked. About a fifth of the library was added after this comparison: most of its magnets, ordered alloys and semimetals, every crystal of over 24 atoms, and those with Pr, Nd or a noble gas.", "properties": {"valence offset": {"bar": "missed, with a mean error in a change of 0.92 eV, against a bar of 0.35 and 1.76 for predicting no change", "least_change_taken_as_resolved": "0.95 eV"}, "conduction offset": {"bar": "missed, with a mean error in a change of 0.70 eV, against a bar of 0.35 and 1.42 for predicting no change", "least_change_taken_as_resolved": "0.95 eV"}}}, "warnings": ["Spin–orbit coupling may close or invert HgCdTe₂'s gap, which these edges don't allow for, so they may be out by a few tenths of an eV.", "Under this face, HgCdTe₂'s ordered cell has planes with unlike shares of Hg and Cd, where a random alloy's are alike. So its bare levels and the values belong to this ordering and ending, and needn't be the alloy's.", "The 4f electrons of Tm are held in the core, as for a trivalent atom, by pslibrary's PAW files with an added f projector that was set by agreement with VASP.", "HgCdTe₂ is a small ordered cell, which stands for a crystal whose mixed atoms are usually disordered. Its gap and band edges may differ from a random one's by a few tenths of an eV.", "Nothing tests how far the two crystals would react in time, or whether this interface could be grown. Other faces, endings or oxygen contents can give very different values."], "caution": "Some of these results are doubtful; see the notes after them.", "substrate": {"formula": "HgCdTe2", "space_group": "P-4m2", "lattice_lengths_A": [4.609, 4.609, 6.555], "face": "(001)", "cells_in_the_ending": 2, "outer_planes_before_relaxing": "Hg, Te₂ at 1.6 Å", "on_the_relaxed_bare_face": "each element's outermost atom lies at a depth of 0.0 Å for Hg, 0.1 Å for Te and 1.8 Å for Cd", "hse06_gap_eV": 0.43, "r2scan_rvv10_gap_without_spin_orbit_coupling_eV": 0.29, "spin_orbit_coupling_included": true, "bare_ionisation_energy_eV": 5.08, "bare_electron_affinity_eV": 4.65}, "film": {"formula": "TmN", "space_group": "Fm-3m", "lattice_lengths_A": [4.776, 4.776, 4.776], "face": "(100)", "cells_in_the_ending": 1, "outer_planes_before_relaxing": "TmN, TmN at 2.4 Å", "on_the_relaxed_bare_face": "each element's outermost atom lies at a depth of 0.0 Å for Tm and 0.0 Å for N", "note": "The lattice lengths are the unstrained crystal's, and the bare levels the strained film's.", "hse06_gap_eV": 0.94, "r2scan_rvv10_gap_without_spin_orbit_coupling_eV": 0.48, "spin_orbit_coupling_included": true, "bare_ionisation_energy_eV": 3.43, "bare_electron_affinity_eV": 2.49}, "fit": "4 cells of TmN(100) on 2 of HgCdTe₂(001), with [01-1] along [110], in 42.5 Å² and 112 atoms; the film is strained by −3.5% and −3.5% in the plane and +1.3% along its normal", "values": {"valence_offset_eV": 0.59, "conduction_offset_eV": 1.1, "work_of_separation_J_per_m2": 0.7, "shortest_distance_across_A": 2.39, "interface_dipole_eV": -1.05, "alignment": "a broken gap (type III), with the lower conduction edge in HgCdTe₂ and the higher valence edge in TmN"}, "standard_errors": {"valence_offset_eV": 0.2, "conduction_offset_eV": 0.2, "interface_dipole_eV": 0.2}, "definitions": {"valence_offset_eV": "The film's valence edge less the substrate's.", "conduction_offset_eV": "The film's conduction edge less the substrate's.", "work_of_separation_J_per_m2": "The energy to part the interface into two relaxed slabs, with the film still strained.", "shortest_distance_across_A": "The shortest distance between an atom of the substrate and one of the film.", "interface_dipole_eV": "How far joining raises the film's levels against the substrate's, from where a common vacuum level puts them.", "standard_errors": "Rough allowances for tied endings, a field in a slab, charge in r²SCAN's bands or a semimetal's gap on the k-mesh. They aren't statistical, and leave out the method's own error."}, "search": ["the learned potential PET-MAD, with D3's dispersion, relaxed 32 placings, and has a work of separation of 0.81 J/m² for this one", "HgCdTe₂(001) is made neutral by a partly filled outer plane, and ends, before relaxing and in 2 cells of its face, in Hg, Te₂ at 1.6 Å", "TmN ends, before relaxing and in one cell of its face, in TmN, TmN at 2.4 Å", "HgCdTe₂'s indices are on its ordered cell's axes, and its (001) is the (100) face of its parent zincblende", "the potential has no spin, and was given Y in place of Tm"], "other_endings": [], "bonding": "shortest distance across 2.39 Å (N–Hg, the film's atom first); contacts within 1.17 times their covalent radii and 0.7 Å of both atoms' shortest: Tm–Te 4.7 per nm² at 3.26 Å", "structure": {"cell_A": [[4.609, 4.609, 0.0], [-4.609, 4.609, 0.0], [0.0, 0.0, 64.0]], "symbols": "Hg Te Te Cd Cd Te Te Hg Hg Te Te Cd Cd Te Te Hg Hg Te Te Cd Cd Te Te Hg Hg Te Te Cd Cd Te Te Hg Tm N Tm N Tm N Tm N Tm N Tm N Tm N Tm N Tm N Tm N Tm N Tm N Tm N Tm N Tm N Tm N Tm N Tm N Tm N Tm N Tm N Tm N Tm N Tm N Tm N Tm N Tm N Tm N Tm N Tm N Tm N Tm N Tm N Tm N Tm N Tm N Tm N Tm N Tm N Tm N", "substrate_atoms": 32, "positions_from_the_learned_potential_A": [[0.0, 0.0, 7.71], [0.0, 6.58, 7.81], [-0.0, 2.63, 7.82], [-2.3, 6.91, 9.52], [2.3, 6.9, 9.52], [2.32, 4.6, 11.15], [-2.32, 4.6, 11.15], [0.0, 0.0, 12.8], [0.0, 4.61, 12.8], [-0.0, 6.91, 14.44], [0.0, 2.3, 14.44], [-2.3, 6.91, 16.07], [2.3, 6.91, 16.07], [2.3, 4.61, 17.71], [-2.3, 4.61, 17.71], [0.0, 0.0, 19.35], [0.0, 4.61, 19.35], [-0.0, 6.91, 21.0], [0.0, 2.3, 21.0], [-2.3, 6.91, 22.63], [2.3, 6.91, 22.63], [2.3, 4.61, 24.26], [-2.3, 4.61, 24.26], [0.0, 0.0, 25.91], [0.0, 4.61, 25.91], [-0.0, 6.9, 27.58], [-0.0, 2.32, 27.58], [2.3, 2.31, 29.16], [2.3, 6.91, 29.17], [2.63, 4.61, 30.86], [-2.64, 4.61, 30.86], [-0.01, 4.59, 31.58], [2.29, 2.3, 56.29], [-0.01, 2.3, 56.21], [-0.01, 2.3, 53.81], [2.29, 2.3, 53.82], [2.29, 2.3, 51.29], [-0.01, 2.3, 51.29], [-0.01, 2.3, 48.87], [2.29, 2.3, 48.87], [2.29, 2.3, 46.45], [-0.01, 2.3, 46.45], [-0.01, 2.3, 44.03], [2.29, 2.3, 44.03], [2.29, 2.3, 41.61], [-0.01, 2.3, 41.61], [-0.01, 2.3, 39.19], [2.29, 2.3, 39.19], [2.29, 2.3, 36.65], [-0.01, 2.31, 36.61], [-0.01, 2.27, 34.19], [2.29, 2.3, 34.31], [4.6, 4.6, 56.29], [2.29, 4.61, 56.21], [2.29, 4.61, 53.81], [4.6, 4.61, 53.82], [4.6, 4.61, 51.29], [2.29, 4.61, 51.29], [2.29, 4.61, 48.87], [4.6, 4.61, 48.87], [4.6, 4.61, 46.45], [2.29, 4.61, 46.45], [2.29, 4.61, 44.03], [4.6, 4.61, 44.03], [4.6, 4.61, 41.61], [2.29, 4.61, 41.61], [2.29, 4.61, 39.19], [4.6, 4.61, 39.19], [4.6, 4.61, 36.66], [2.29, 4.61, 36.73], [2.31, 4.61, 34.06], [4.6, 4.61, 34.34], [-0.01, 4.6, 56.29], [-2.32, 4.61, 56.21], [-2.32, 4.61, 53.81], [-0.01, 4.61, 53.82], [-0.01, 4.61, 51.29], [-2.32, 4.61, 51.29], [-2.32, 4.61, 48.87], [-0.01, 4.61, 48.87], [-0.01, 4.61, 46.45], [-2.32, 4.61, 46.45], [-2.32, 4.61, 44.03], [-0.01, 4.61, 44.03], [-0.01, 4.61, 41.61], [-2.32, 4.61, 41.61], [-2.32, 4.61, 39.19], [-0.01, 4.61, 39.19], [-0.01, 4.6, 36.65], [-2.31, 4.61, 36.73], [-2.34, 4.6, 34.05], [-0.01, 4.61, 34.19], [2.29, 6.91, 56.29], [-0.01, 6.91, 56.21], [-0.01, 6.91, 53.81], [2.29, 6.91, 53.82], [2.29, 6.91, 51.29], [-0.01, 6.91, 51.29], [-0.01, 6.91, 48.87], [2.29, 6.91, 48.87], [2.29, 6.91, 46.45], [-0.01, 6.91, 46.45], [-0.01, 6.91, 44.03], [2.29, 6.91, 44.03], [2.29, 6.91, 41.61], [-0.01, 6.91, 41.61], [-0.01, 6.91, 39.19], [2.29, 6.91, 39.19], [2.29, 6.91, 36.65], [-0.01, 6.91, 36.61], [-0.01, 6.94, 34.19], [2.29, 6.91, 34.31]], "relaxed_positions_A": [[0.0, 0.0, 7.71], [0.0, 6.58, 7.81], [-0.0, 2.63, 7.82], [-2.3, 6.91, 9.52], [2.3, 6.9, 9.52], [2.32, 4.6, 11.15], [-2.32, 4.6, 11.15], [0.0, 0.0, 12.8], [0.0, 4.61, 12.8], [0.0, 6.91, 14.44], [0.0, 2.3, 14.44], [-2.3, 6.91, 16.07], [2.3, 6.91, 16.07], [2.3, 4.61, 17.71], [-2.3, 4.61, 17.71], [0.0, 0.0, 19.35], [0.0, 4.61, 19.35], [0.0, 6.91, 21.0], [0.0, 2.3, 21.0], [-2.3, 6.91, 22.63], [2.3, 6.91, 22.63], [2.3, 4.61, 24.26], [-2.3, 4.61, 24.26], [0.0, 0.0, 25.91], [0.0, 4.61, 25.91], [-0.0, 6.9, 27.56], [-0.0, 2.32, 27.56], [2.3, 2.3, 29.2], [2.3, 6.91, 29.2], [2.58, 4.61, 30.86], [-2.59, 4.61, 30.85], [-0.01, 4.61, 31.75], [2.29, 2.3, 56.1], [-0.01, 2.3, 56.01], [-0.01, 2.3, 53.62], [2.3, 2.3, 53.63], [2.29, 2.3, 51.09], [-0.01, 2.3, 51.09], [-0.01, 2.3, 48.67], [2.3, 2.3, 48.67], [2.29, 2.3, 46.25], [-0.01, 2.3, 46.25], [-0.01, 2.3, 43.83], [2.3, 2.3, 43.83], [2.29, 2.3, 41.41], [-0.01, 2.3, 41.41], [-0.01, 2.3, 38.99], [2.3, 2.3, 38.99], [2.3, 2.3, 36.56], [-0.01, 2.31, 36.53], [-0.01, 2.26, 34.21], [2.3, 2.3, 34.26], [4.6, 4.6, 56.1], [2.29, 4.6, 56.01], [2.29, 4.6, 53.62], [4.6, 4.61, 53.63], [4.6, 4.61, 51.09], [2.3, 4.61, 51.09], [2.29, 4.61, 48.67], [4.6, 4.61, 48.67], [4.6, 4.61, 46.25], [2.3, 4.61, 46.25], [2.29, 4.61, 43.83], [4.6, 4.61, 43.83], [4.6, 4.61, 41.41], [2.3, 4.61, 41.41], [2.29, 4.61, 38.99], [4.6, 4.61, 38.99], [4.6, 4.61, 36.58], [2.29, 4.61, 36.59], [2.33, 4.61, 34.11], [4.6, 4.61, 34.3], [-0.01, 4.6, 56.1], [-2.31, 4.6, 56.01], [-2.31, 4.6, 53.62], [-0.01, 4.61, 53.63], [-0.01, 4.61, 51.09], [-2.31, 4.61, 51.09], [-2.31, 4.61, 48.67], [-0.01, 4.61, 48.67], [-0.01, 4.61, 46.25], [-2.31, 4.61, 46.25], [-2.31, 4.61, 43.83], [-0.01, 4.61, 43.83], [-0.01, 4.61, 41.41], [-2.31, 4.61, 41.41], [-2.31, 4.61, 38.99], [-0.01, 4.61, 38.99], [-0.01, 4.61, 36.58], [-2.3, 4.61, 36.59], [-2.35, 4.61, 34.11], [-0.01, 4.61, 34.14], [2.29, 6.91, 56.1], [-0.01, 6.91, 56.01], [-0.01, 6.91, 53.62], [2.3, 6.91, 53.63], [2.29, 6.91, 51.09], [-0.01, 6.91, 51.09], [-0.01, 6.91, 48.67], [2.3, 6.91, 48.67], [2.29, 6.91, 46.25], [-0.01, 6.91, 46.25], [-0.01, 6.91, 43.83], [2.3, 6.91, 43.83], [2.29, 6.91, 41.41], [-0.01, 6.91, 41.41], [-0.01, 6.91, 38.99], [2.3, 6.91, 38.99], [2.3, 6.91, 36.56], [-0.01, 6.9, 36.53], [-0.01, 6.95, 34.21], [2.3, 6.91, 34.26]], "largest_force_eV_per_A": 0.058}, "notes_on_the_results": {"known_limit": "Where our DFT code holds a lanthanide's 4f shell in the core, it uses pslibrary's PAW files with an added f projector. That projector was set by agreement with VASP, so a repeat in VASP isn't wholly independent. ", "warnings": ["HgCdTe₂'s bare levels, and so the dipole, are those of its partly filled plane, and may be far from a real surface's. So may the line-up, where the crystals hardly bond.", "In r²SCAN's narrower gaps the two crystals' bands overlap, so charge that passes between them may make the offsets too small.", "Alone, the slab of HgCdTe₂ has rearranged, moving an atom of Hg by 1.5 Å. Its bare levels are that slab's, and the work is measured against it."]}, "run_times": ["structure search with the learned potential PET-MAD and D3 (112 atoms): 186 s on 16 vCPUs (AMD EPYC).", "r²SCAN+rVV10 potentials and edges of a bulk crystal in our DFT code, 2 runs (2 to 4 atoms): 4 s each on 16 vCPUs (AMD EPYC).", "HSE06 band edges of a bulk crystal in our DFT code (4 atoms): 8 s on 16 vCPUs (AMD EPYC).", "HSE06 band edges of a bulk crystal in our DFT code (2 atoms): 7 s on 16 vCPUs (AMD EPYC).", "r²SCAN+rVV10 relaxation of a slab in our DFT code, 3 runs (32 to 112 atoms): 47 to 950 s each on 16 vCPUs (AMD EPYC).", "r²SCAN+rVV10 single point of a slab in our DFT code, 3 runs (32 to 112 atoms): 43 to 270 s each on 16 vCPUs (AMD EPYC, Intel Xeon)."]}